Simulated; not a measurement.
{"step": "C2H5* → C2H4* + H*", "face": "hexagonal MoSi₂(10-11)", "method": "r²SCAN+rVV10 single points in two plane-wave PAW programs, our DFT code and VASP 6.6.1 (at 600 eV, mostly on its GW or hard potentials, with real-space projectors and from a rough start in RPBE), on a saddle and the minima on its two sides, as rev-vdW-DF2 made them from a learned potential's path. They share the slab of 60 atoms, the k-mesh and the smearing. Both values are without spin, so that they can be compared. rev-vdW-DF2 found no moment at the saddle, though r²SCAN may have a lower, magnetic state. The minima needn't be the lowest states of the reactants and products, and a star marks what is adsorbed. This tests the programs, and says nothing of the functional's own error.", "bonded": {"before": "C to 1 Si", "top": "C to 1 Si; C to 1 Mo; H to 1 Mo", "after": "C to 1 Si; C to 1 Mo; H to 1 Mo and 1 Si"}, "top_above_the_minimum_before_it_eV": {"our DFT code": 1.064, "VASP": 1.06, "difference": "0.004 eV, 0.4% of their mean size"}, "top_above_the_minimum_after_it_eV": {"our DFT code": 0.172, "VASP": 0.172, "difference": "0.000 eV, 0.0% of their mean size"}, "run_times": ["r²SCAN+rVV10 single point on a slab in our DFT code, with a search for lower electronic states, 3 runs (67 atoms): 61 to 71 s each on 16 vCPUs (AMD EPYC)."]}